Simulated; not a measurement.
{"series": "Selective deposition: AlMe₂(OiPr) [isopropoxodimethylaluminium] on a layer of each inhibitor on amorphous Al₂O₃ with 7.2 OH per nm²", "what_changes": "the inhibitor", "about": "These values are gathered from the members' own records, and the series may have further members that aren't given here. A pair of members is compared in the methods that have both. The methods disagree on it if two put it in opposite orders, each by more than any stated margin, and it's otherwise too close to tell if one is within that margin. Signs are counted likewise. A percentage is null where the mean size is within the margin. Agreement between methods doesn't show that they're right.", "quantities": [{"quantity": "the whole precursor's adsorption energy on the full layer, in eV", "methods_and_checks": ["Plane-wave PAW DFT on slabs in the DFT code. Learned potentials proposed the structures, r²SCAN+rVV10 converged them, and any other method is a single point on those. Energies have no zero-point terms. Each member has the fastest of its searched reactions, by transition-state theory at 250 °C and 10 Pa, so the sort can change along the series. A product can fall back until its by-product leaves, or until a further step uses it up, which is assumed to take a second. An H atom that splits off an arriving molecule on a metal is assumed not to return. The layer is one packing in a small periodic cell, on an ideal slab, and a missing molecule repeats in every cell. A real layer has a range of gaps, and boundaries and dirt, and can spread aside to make room. A co-reactant can also change it, as by hydrolysing a silane's remaining ligands. So these numbers don't say whether a real film grows. No barrier in a layer has been checked against a measurement. Forty cases on layers were searched again, from another seed and with twice the effort. In r²SCAN+rVV10, 76 bound states moved by 0.06 eV on average (5% of the binding), and three were lower by 0.2 to 0.9 eV. 126 reactions' tops moved by 0.15 eV (13% of their mean distance from the gas's level): 12 were lower by 0.2 to 1.3 eV, and 14 higher by 0.2 to 1.0. So the fastest rate at 250 °C moved over a hundredfold on 17 of 75 faces. Both searches share their potentials and their rules for sites, and can miss the same path. These are calculated steps on ideal slabs, and no forecast of whether or where a film grows, even where the methods agree. A rule that we built on such steps called 22 of 50 published cases of selective deposition rightly (44%), where always saying “no selectivity” gets 25."], "members": [{"member": "AcOH [acetic acid]", "r²SCAN+rVV10": -1.52, "rev-vdW-DF2": -1.28, "optB88-vdW": -1.52, "HSE06-D3(BJ)": -1.45, "ωB97M-V": -1.54}, {"member": "Hacac [acetylacetone (enol)]", "r²SCAN+rVV10": -1.62, "rev-vdW-DF2": -1.43, "optB88-vdW": -1.74, "HSE06-D3(BJ)": -1.57, "ωB97M-V": -1.66}, {"member": "SiMe₂(NMe₂)₂ [bis(dimethylamino)dimethylsilane]", "r²SCAN+rVV10": -1.96, "rev-vdW-DF2": -1.68, "optB88-vdW": -1.98, "HSE06-D3(BJ)": -1.92, "ωB97M-V": -1.97}, {"member": "SiMe₃(NMe₂) [(dimethylamino)trimethylsilane]", "r²SCAN+rVV10": -1.32, "rev-vdW-DF2": -1.03, "optB88-vdW": -1.37, "HSE06-D3(BJ)": -1.3, "ωB97M-V": -1.44}, {"member": "aniline", "r²SCAN+rVV10": -0.53, "rev-vdW-DF2": -0.46, "optB88-vdW": -0.69, "HSE06-D3(BJ)": -0.56, "ωB97M-V": -0.61}], "agreement": {"margin": 0.1, "all methods": {"on_each_member's_sign": {"agree": 5, "disagree": 0}, "on_each_pair's_order": {"agree": 8, "disagree": 0, "too_close_to_tell": 2}}, "rev-vdW-DF2 against r²SCAN+rVV10": {"on_each_member's_sign": {"agree": 5, "disagree": 0}, "on_each_pair's_order": {"agree": 9, "disagree": 0, "too_close_to_tell": 1}, "mean_difference": 0.214, "mean_absolute_difference_as_percent_of_the_mean_size": 15.4, "mean_absolute_difference_in_changes_between_members_as_percent_of_their_mean_size": 16.8}, "optB88-vdW against r²SCAN+rVV10": {"on_each_member's_sign": {"agree": 5, "disagree": 0}, "on_each_pair's_order": {"agree": 9, "disagree": 0, "too_close_to_tell": 1}, "mean_difference": -0.07, "mean_absolute_difference_as_percent_of_the_mean_size": 5.0, "mean_absolute_difference_in_changes_between_members_as_percent_of_their_mean_size": 13.3}, "HSE06-D3(BJ) against r²SCAN+rVV10": {"on_each_member's_sign": {"agree": 5, "disagree": 0}, "on_each_pair's_order": {"agree": 9, "disagree": 0, "too_close_to_tell": 1}, "mean_difference": 0.03, "mean_absolute_difference_as_percent_of_the_mean_size": 3.0, "mean_absolute_difference_in_changes_between_members_as_percent_of_their_mean_size": 7.3}, "ωB97M-V against r²SCAN+rVV10": {"on_each_member's_sign": {"agree": 5, "disagree": 0}, "on_each_pair's_order": {"agree": 8, "disagree": 0, "too_close_to_tell": 2}, "mean_difference": -0.054, "mean_absolute_difference_as_percent_of_the_mean_size": 3.9, "mean_absolute_difference_in_changes_between_members_as_percent_of_their_mean_size": 8.9}}}, {"quantity": "the energy of the fastest reaction's top on the full layer, from the reactants, in eV", "methods_and_checks": ["Plane-wave PAW DFT on slabs in the DFT code. Learned potentials proposed the structures, r²SCAN+rVV10 converged them, and any other method is a single point on those. Energies have no zero-point terms. Each member has the fastest of its searched reactions, by transition-state theory at 250 °C and 10 Pa, so the sort can change along the series. A product can fall back until its by-product leaves, or until a further step uses it up, which is assumed to take a second. An H atom that splits off an arriving molecule on a metal is assumed not to return. The layer is one packing in a small periodic cell, on an ideal slab, and a missing molecule repeats in every cell. A real layer has a range of gaps, and boundaries and dirt, and can spread aside to make room. A co-reactant can also change it, as by hydrolysing a silane's remaining ligands. So these numbers don't say whether a real film grows. No barrier in a layer has been checked against a measurement. Forty cases on layers were searched again, from another seed and with twice the effort. In r²SCAN+rVV10, 76 bound states moved by 0.06 eV on average (5% of the binding), and three were lower by 0.2 to 0.9 eV. 126 reactions' tops moved by 0.15 eV (13% of their mean distance from the gas's level): 12 were lower by 0.2 to 1.3 eV, and 14 higher by 0.2 to 1.0. So the fastest rate at 250 °C moved over a hundredfold on 17 of 75 faces. Both searches share their potentials and their rules for sites, and can miss the same path. These are calculated steps on ideal slabs, and no forecast of whether or where a film grows, even where the methods agree. A rule that we built on such steps called 22 of 50 published cases of selective deposition rightly (44%), where always saying “no selectivity” gets 25."], "members": [{"member": "AcOH [acetic acid]", "note": "O–H* + AlMe₂(OiPr) → O–AlMe₂* + iPrOH. Somewhere on its path other bonds changed too, or an inhibitor was pushed up.", "r²SCAN+rVV10": 0.79, "rev-vdW-DF2": 1.36, "optB88-vdW": 1.01, "HSE06-D3(BJ)": 1.02, "ωB97M-V": 0.69}, {"member": "Hacac [acetylacetone (enol)]", "note": "O–H* + AlMe₂(OiPr) → O–AlMe(OiPr)* + CH₄. Somewhere on its path other bonds changed too, or an inhibitor was pushed up.", "r²SCAN+rVV10": -0.01, "rev-vdW-DF2": 0.13, "optB88-vdW": -0.18, "HSE06-D3(BJ)": 0.09, "ωB97M-V": 0.01}, {"member": "SiMe₂(NMe₂)₂ [bis(dimethylamino)dimethylsilane]", "note": "O–H* + AlMe₂(OiPr) → O–AlMe(OiPr)* + CH₄.", "r²SCAN+rVV10": -0.99, "rev-vdW-DF2": -0.71, "optB88-vdW": -0.98, "HSE06-D3(BJ)": -0.89, "ωB97M-V": -0.95}, {"member": "SiMe₃(NMe₂) [(dimethylamino)trimethylsilane]", "note": "O–H* + AlMe₂(OiPr) → O–AlMe₂* + iPrOH.", "r²SCAN+rVV10": -0.26, "rev-vdW-DF2": 0.0, "optB88-vdW": -0.33, "HSE06-D3(BJ)": -0.21, "ωB97M-V": -0.34}, {"member": "aniline", "note": "O–H* + AlMe₂(OiPr) → O–AlMe(OiPr)* + CH₄. Somewhere on its path other bonds changed too, or an inhibitor was pushed up.", "r²SCAN+rVV10": 0.66, "rev-vdW-DF2": 0.98, "optB88-vdW": 0.7, "HSE06-D3(BJ)": 0.74, "ωB97M-V": 0.53}], "agreement": {"margin": 0.1, "all methods": {"on_each_member's_sign": {"agree": 3, "disagree": 1, "too_close_to_tell": 1}, "on_each_pair's_order": {"agree": 10, "disagree": 0}}, "rev-vdW-DF2 against r²SCAN+rVV10": {"on_each_member's_sign": {"agree": 3, "disagree": 0, "too_close_to_tell": 2}, "on_each_pair's_order": {"agree": 10, "disagree": 0}, "mean_difference": 0.314, "mean_absolute_difference_as_percent_of_the_mean_size": 57.9, "mean_absolute_difference_in_changes_between_members_as_percent_of_their_mean_size": 20.5}, "optB88-vdW against r²SCAN+rVV10": {"on_each_member's_sign": {"agree": 4, "disagree": 0, "too_close_to_tell": 1}, "on_each_pair's_order": {"agree": 10, "disagree": 0}, "mean_difference": 0.006, "mean_absolute_difference_as_percent_of_the_mean_size": 18.8, "mean_absolute_difference_in_changes_between_members_as_percent_of_their_mean_size": 19.9}, "HSE06-D3(BJ) against r²SCAN+rVV10": {"on_each_member's_sign": {"agree": 4, "disagree": 0, "too_close_to_tell": 1}, "on_each_pair's_order": {"agree": 10, "disagree": 0}, "mean_difference": 0.112, "mean_absolute_difference_as_percent_of_the_mean_size": 20.7, "mean_absolute_difference_in_changes_between_members_as_percent_of_their_mean_size": 8.5}, "ωB97M-V against r²SCAN+rVV10": {"on_each_member's_sign": {"agree": 4, "disagree": 0, "too_close_to_tell": 1}, "on_each_pair's_order": {"agree": 10, "disagree": 0}, "mean_difference": -0.05, "mean_absolute_difference_as_percent_of_the_mean_size": 13.7, "mean_absolute_difference_in_changes_between_members_as_percent_of_their_mean_size": 10.3}}}, {"quantity": "the whole precursor's adsorption energy on the layer with one molecule missing, in eV", "methods_and_checks": ["Plane-wave PAW DFT on slabs in the DFT code. Learned potentials proposed the structures, r²SCAN+rVV10 converged them, and any other method is a single point on those. Energies have no zero-point terms. Each member has the fastest of its searched reactions, by transition-state theory at 250 °C and 10 Pa, so the sort can change along the series. A product can fall back until its by-product leaves, or until a further step uses it up, which is assumed to take a second. An H atom that splits off an arriving molecule on a metal is assumed not to return. The layer is one packing in a small periodic cell, on an ideal slab, and a missing molecule repeats in every cell. A real layer has a range of gaps, and boundaries and dirt, and can spread aside to make room. A co-reactant can also change it, as by hydrolysing a silane's remaining ligands. So these numbers don't say whether a real film grows. No barrier in a layer has been checked against a measurement. Forty cases on layers were searched again, from another seed and with twice the effort. In r²SCAN+rVV10, 76 bound states moved by 0.06 eV on average (5% of the binding), and three were lower by 0.2 to 0.9 eV. 126 reactions' tops moved by 0.15 eV (13% of their mean distance from the gas's level): 12 were lower by 0.2 to 1.3 eV, and 14 higher by 0.2 to 1.0. So the fastest rate at 250 °C moved over a hundredfold on 17 of 75 faces. Both searches share their potentials and their rules for sites, and can miss the same path. These are calculated steps on ideal slabs, and no forecast of whether or where a film grows, even where the methods agree. A rule that we built on such steps called 22 of 50 published cases of selective deposition rightly (44%), where always saying “no selectivity” gets 25."], "members": [{"member": "AcOH [acetic acid]", "r²SCAN+rVV10": -1.69, "rev-vdW-DF2": -1.4, "optB88-vdW": -1.69, "HSE06-D3(BJ)": -1.62, "ωB97M-V": -1.73}, {"member": "Hacac [acetylacetone (enol)]", "note": "The full layer's own pose binds less well without the missing molecule.", "r²SCAN+rVV10": -1.47, "rev-vdW-DF2": -1.09, "optB88-vdW": -1.44, "HSE06-D3(BJ)": -1.34, "ωB97M-V": -1.58}, {"member": "SiMe₂(NMe₂)₂ [bis(dimethylamino)dimethylsilane]", "r²SCAN+rVV10": -2.52, "rev-vdW-DF2": -2.2, "optB88-vdW": -2.53, "HSE06-D3(BJ)": -2.54, "ωB97M-V": -2.57}, {"member": "SiMe₃(NMe₂) [(dimethylamino)trimethylsilane]", "r²SCAN+rVV10": -2.4, "rev-vdW-DF2": -2.14, "optB88-vdW": -2.53, "HSE06-D3(BJ)": -2.41, "ωB97M-V": -2.44}, {"member": "aniline", "r²SCAN+rVV10": -1.04, "rev-vdW-DF2": -0.82, "optB88-vdW": -1.13, "HSE06-D3(BJ)": -1.06, "ωB97M-V": -1.18}], "agreement": {"margin": 0.1, "all methods": {"on_each_member's_sign": {"agree": 5, "disagree": 0}, "on_each_pair's_order": {"agree": 9, "disagree": 0, "too_close_to_tell": 1}}, "rev-vdW-DF2 against r²SCAN+rVV10": {"on_each_member's_sign": {"agree": 5, "disagree": 0}, "on_each_pair's_order": {"agree": 9, "disagree": 0, "too_close_to_tell": 1}, "mean_difference": 0.294, "mean_absolute_difference_as_percent_of_the_mean_size": 16.1, "mean_absolute_difference_in_changes_between_members_as_percent_of_their_mean_size": 9.8}, "optB88-vdW against r²SCAN+rVV10": {"on_each_member's_sign": {"agree": 5, "disagree": 0}, "on_each_pair's_order": {"agree": 9, "disagree": 0, "too_close_to_tell": 1}, "mean_difference": -0.04, "mean_absolute_difference_as_percent_of_the_mean_size": 2.9, "mean_absolute_difference_in_changes_between_members_as_percent_of_their_mean_size": 10.5}, "HSE06-D3(BJ) against r²SCAN+rVV10": {"on_each_member's_sign": {"agree": 5, "disagree": 0}, "on_each_pair's_order": {"agree": 10, "disagree": 0}, "mean_difference": 0.03, "mean_absolute_difference_as_percent_of_the_mean_size": 2.7, "mean_absolute_difference_in_changes_between_members_as_percent_of_their_mean_size": 10.0}, "ωB97M-V against r²SCAN+rVV10": {"on_each_member's_sign": {"agree": 5, "disagree": 0}, "on_each_pair's_order": {"agree": 10, "disagree": 0}, "mean_difference": -0.076, "mean_absolute_difference_as_percent_of_the_mean_size": 4.2, "mean_absolute_difference_in_changes_between_members_as_percent_of_their_mean_size": 6.9}}}, {"quantity": "the energy of the fastest reaction's top on the layer with one molecule missing, from the reactants, in eV", "methods_and_checks": ["Plane-wave PAW DFT on slabs in the DFT code. Learned potentials proposed the structures, r²SCAN+rVV10 converged them, and any other method is a single point on those. Energies have no zero-point terms. Each member has the fastest of its searched reactions, by transition-state theory at 250 °C and 10 Pa, so the sort can change along the series. A product can fall back until its by-product leaves, or until a further step uses it up, which is assumed to take a second. An H atom that splits off an arriving molecule on a metal is assumed not to return. The layer is one packing in a small periodic cell, on an ideal slab, and a missing molecule repeats in every cell. A real layer has a range of gaps, and boundaries and dirt, and can spread aside to make room. A co-reactant can also change it, as by hydrolysing a silane's remaining ligands. So these numbers don't say whether a real film grows. No barrier in a layer has been checked against a measurement. Forty cases on layers were searched again, from another seed and with twice the effort. In r²SCAN+rVV10, 76 bound states moved by 0.06 eV on average (5% of the binding), and three were lower by 0.2 to 0.9 eV. 126 reactions' tops moved by 0.15 eV (13% of their mean distance from the gas's level): 12 were lower by 0.2 to 1.3 eV, and 14 higher by 0.2 to 1.0. So the fastest rate at 250 °C moved over a hundredfold on 17 of 75 faces. Both searches share their potentials and their rules for sites, and can miss the same path. These are calculated steps on ideal slabs, and no forecast of whether or where a film grows, even where the methods agree. A rule that we built on such steps called 22 of 50 published cases of selective deposition rightly (44%), where always saying “no selectivity” gets 25."], "members": [{"member": "AcOH [acetic acid]", "note": "O–H* + AlMe₂(OiPr) → O–AlMe(OiPr)* + CH₄. Somewhere on its path other bonds changed too, or an inhibitor was pushed up.", "r²SCAN+rVV10": -0.14, "rev-vdW-DF2": 0.19, "optB88-vdW": -0.19, "HSE06-D3(BJ)": -0.05, "ωB97M-V": -0.21}, {"member": "Hacac [acetylacetone (enol)]", "note": "O–H* + AlMe₂(OiPr) → O–AlMe₂* + iPrOH. Its top is a constrained structure, and no saddle. Somewhere on its path other bonds changed too, or an inhibitor was pushed up.", "rev-vdW-DF2": -0.6, "optB88-vdW": -0.98, "HSE06-D3(BJ)": -0.74, "ωB97M-V": -1.04}, {"member": "SiMe₂(NMe₂)₂ [bis(dimethylamino)dimethylsilane]", "note": "O–H* + AlMe₂(OiPr) → O–AlMe(OiPr)* + CH₄.", "r²SCAN+rVV10": -1.93, "rev-vdW-DF2": -1.63, "optB88-vdW": -1.91, "HSE06-D3(BJ)": -1.91, "ωB97M-V": -1.83}, {"member": "SiMe₃(NMe₂) [(dimethylamino)trimethylsilane]", "note": "O–H* + AlMe₂(OiPr) → O–AlMe₂* + iPrOH. Somewhere on its path other bonds changed too, or an inhibitor was pushed up.", "r²SCAN+rVV10": -2.37, "rev-vdW-DF2": -2.12, "optB88-vdW": -2.5, "HSE06-D3(BJ)": -2.36, "ωB97M-V": -2.37}, {"member": "aniline", "note": "O–H* + AlMe₂(OiPr) → O–AlMe(OiPr)* + CH₄. Somewhere on its path other bonds changed too, or an inhibitor was pushed up.", "r²SCAN+rVV10": -0.45, "rev-vdW-DF2": -0.21, "optB88-vdW": -0.43, "HSE06-D3(BJ)": -0.4, "ωB97M-V": -0.56}]}]}